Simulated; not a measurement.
{"property": "local vibrational modes of a defect", "host": "silicon", "formula": "Si", "defect": "Au on a site of Si paired with an interstitial F", "symbol": "Au_Si–F_i", "charge": "+1", "space_group_of_the_host": "Fd-3m", "series": ["Local modes of an interstitial F paired with another defect, in silicon", "Local modes of Au_Si–F_i in silicon, by charge", "Local modes of Au_Si–F_i(+1) across hosts"], "method": "Every value is calculated by DFT, and not measured, in the plane-wave PAW program VASP 6.6.1, and is in the meta-GGA r²SCAN unless it's under another method's name. The cell has 216 sites, on the lattice of r²SCAN in our DFT code, with one mean-value k-point, a cutoff of 500 eV and the PAW files Au_sv_GW, F_GW_new and Si. Its charge has a uniform background, and its forces no correction for that. Each run began with a rough one in PBEsol, from neutral atoms, whose mismatch in charge can set off a BRMIX warning there. The form and spin that it starts from were the lowest at this charge in HSE06, in a search of many sites, shapes and spins in our DFT code, on an earlier build, in which this charge is stable for some Fermi levels. That leaves out states whose carrier spreads into the host's bands. Such a search misses a lower form in about 4% of cases. r²SCAN relaxed that start, and moved the light atom (F#1) by ±0.02 Å along three axes. The other force constants began as the perfect supercell's in r²SCAN, with guessed springs for new bonds. Those that a local mode needs were then calculated, by further moves along it, until at least 95% of it lay along calculated moves. That analysis is by our own code. To compare methods, r²SCAN, the screened hybrid HSE06 and the GGAs PBEsol and RPBE were each set to relax the defect in a cell of 64 sites with one k-point, and to move it there along the highest of those modes, up to three (only the highest of a degenerate set), allowing for a small change in their shape. All keep that one lattice. Each method's own would change its values. There is no dispersion term, spin–orbit coupling, temperature or zero-point expansion of the lattice.", "lab_check": "For modes of heavier atoms, r²SCAN passed a check against 45 measured lines in semiconductors, with none in an oxide. It found no mode for one. Its harmonic values of the rest were 2.0% off on average and 9% at worst, and its changes between defects in one host were 8% off, with the right sign in 269 of the 270 that were over 3%. HSE06 was about 2% off, and PBEsol and RPBE 3 to 4% too low. Over both H and heavier atoms, 45 isotope shifts were 4.6% off. Most of the measured lines were read in abstracts, reviews and tables, and no mode in a gap of the host's bands was among them.", "known_error": "In four defects in silicon, a 2×2×2 k-mesh changed the local modes in this cell by at most 1.3%. But it changed the two of H beside Pt by 6% and 25%, and H beside Ag didn't converge on it, so a defect with a deep level and a soft bond can be much further off. Harder PAW files at 950 eV changed 115 defects' modes by 0.5% on average and 7% at most. Moving every atom changed three defects' by at most 0.2%. A mode near a band's edge can count as local in one cell and not in another, and one can be missed if it's weakly localised, above all in a gap, or if it lies mostly on a displaced neighbour. Under 1,000 cm⁻¹ HSE06's values, which come from its forces, are now and then rough. ", "definitions": "A local mode here lies outside the perfect crystal's phonon bands (over 1% above their top, or in a gap and 2.5% clear of them), and has at least 30% of its kinetic energy on the light atoms and their neighbours. The defect's other atoms may have modes of their own, which are given apart, and only where they were calculated and lie over 2% above the bands. The point group is that of the atoms within about 3 Å of the defect, to 0.05 Å. Modes that it makes degenerate are given as one, at their mean, since the cell's shape and its k-points can split them, and can lower the point group too. Wavenumbers are harmonic unless they're called anharmonic, and are for each element's commonest isotope. Whether a mode shows in infrared absorption or Raman scattering isn't calculated. A light atom's force constants and own wavenumbers are with every other atom held, along its three principal axes, and aren't lines of a spectrum. Its quartiles are those of the wavenumbers among which its kinetic energy along that axis is shared once all atoms move. Inside the host's bands these are rough, since they rest mostly on the perfect crystal's force constants, and are no sharp lines. A small v is a vacancy.", "notes": ["The partly guessed force constants suggest a further mode above the host's bands, on the defect's other atoms. It wasn't calculated, and may be false."], "structure_in_r²SCAN": {"shape": "One Au lies between the sites, with 6 Si at 2.43 to 2.92 Å and 1 F at 2.55 Å. One F lies between the sites, with 1 Si at 1.62 Å. A 4-fold site of Si is empty, 1.41 Å from the Au and 1.13 Å from the F. Those two atoms are 2.55 Å apart.", "point_group": "Cs, but within 0.15 Å of C3v", "atoms_Å": {"F#1": "0.000 0.000 0.000", "Si#2": "-0.931 -0.941 -0.932", "Au#3": "1.480 1.468 1.464"}, "largest_force_left_eV/Å": 0.01}, "electrons_in_r²SCAN": {"net_spin_μB": 1, "moments_in_the_atoms'_spheres_μB": {"Au#3": 0.08}, "least_gap_within_one_spin_at_the_k_point_eV": 0.29, "energies_of_other_net_spins_above_it_unrelaxed_with_64_sites_and_one_k_point_eV": {"3 μB": 0.85}}, "top_of_the_host's_phonon_bands_in_r²SCAN": "519 cm⁻¹, from the force constants of a perfect cell of 216 sites.", "local_modes": [{"r²SCAN_wavenumber_cm⁻¹": 815, "degeneracy": 1, "lies": "57% above the host's phonon bands", "motion": "It mainly stretches Si#2–F#1.", "shares_of_its_kinetic_energy": {"F#1": 0.62, "Si#2": 0.38}, "moves_for_a_longest_of_1": {"F#1": "0.58 0.58 0.57", "Si#2": "-0.37 -0.37 -0.37"}, "changes_of_bonds_with_those_moves": {"F#1–Si#2": 1.64}, "direction_of_F#1's_move": "0° from a ⟨111⟩ direction", "isotopes_in_r²SCAN": [{"change": "³⁰Si in place of ²⁸Si at Si#2", "wavenumber_cm⁻¹": 805, "shift_cm⁻¹": -10.3}], "by_method_with_64_sites_and_one_k_point_cm⁻¹": {"r²SCAN": 814, "HSE06": 818, "PBEsol": 768, "RPBE": 767}, "methods'_range_as_%_of_their_mean": 6.4}], "light_atoms_in_r²SCAN": [{"atom": "F#1", "neighbours_Å": {"Si#2": 1.619}, "principal_axes": [{"axis": "-0.58 -0.58 -0.57", "force_constant_eV/Å²": 30.6, "own_wavenumber_cm⁻¹": 662, "quartiles_cm⁻¹": [240, 810, 810]}, {"axis": "-0.39 -0.42 0.82", "force_constant_eV/Å²": 0.81, "own_wavenumber_cm⁻¹": 108, "quartiles_cm⁻¹": [40, 40, 120]}, {"axis": "-0.72 0.70 0.01", "force_constant_eV/Å²": 0.69, "own_wavenumber_cm⁻¹": 99, "quartiles_cm⁻¹": [20, 20, 20]}]}], "bonds_by_method_with_64_sites_and_one_k_point_Å": {"F#1–Si#2": {"r²SCAN": 1.619, "HSE06": 1.617, "PBEsol": 1.637, "RPBE": 1.642}}, "host_crystal": {"primitive_cell_Å": ["0.0000 2.7221 -2.7221", "-2.7221 -2.7221 0.0000", "0.0000 2.7221 2.7221"], "supercell_matrices": {"216 sites": [[-3, -6, -3], [-3, 0, 3], [-3, 0, -3]], "64 sites": [[-2, -4, -2], [-2, 0, 2], [-2, 0, -2]]}}, "run_times": ["r²SCAN relaxation, force constants and local modes, in VASP, in the main cell (217 atoms): 17,505 s on 32 vCPUs (AMD EPYC).", "r²SCAN relaxation and displacements, in VASP, in the small cell (65 atoms): 948 s on 16 vCPUs (Intel Xeon).", "HSE06 relaxation and displacements, in VASP, in the small cell (65 atoms): 992 s on 32 vCPUs (AMD EPYC).", "PBEsol relaxation and displacements, in VASP, in the small cell (65 atoms): 409 s on 16 vCPUs (AMD EPYC).", "RPBE relaxation and displacements, in VASP, in the small cell (65 atoms): 449 s on 16 vCPUs (AMD EPYC).", "r²SCAN single point at another spin, in VASP, in the small cell (65 atoms): 87 s on 16 vCPUs (Intel Xeon)."]}